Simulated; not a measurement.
{"reaction": "MoF6 + SiCl4 → MoClF5 + SiCl3F", "what": "Exchange of ligands in the gas: F on Mo changes places with Cl on the Si of SiCl4.", "about": "One reaction of two uncharged molecules in the gas. The first is a precursor for atomic layer or chemical vapour deposition, a fragment of one or the product of its earlier exchanges, and the other a co-reactant, etchant, by-product or radical that it may meet. Such reactions run where doses overlap, and are only analogues of those on a surface. The reaction was listed by rule, so the same pair may react faster in another way, and its molecules may never have been made. Each is taken as a monomer, though some, such as BH3 and many of Al's, dimerise. Formulas show which atoms are joined, and no multiple bonds.", "method": {"program": "PySCF 2.15.1, in Gaussian basis sets with density fitting. Elements beyond Kr have scalar-relativistic core potentials, and lighter ones no relativity.", "search": "The learned potential OrbMol-v2 searched each molecule's shapes, conformers and spins. It sought the path from random guesses with the bonds half made, and by drawing the free molecules together, and followed each saddle down on both sides. Isomers of one complex are taken to interconvert freely.", "structures": "The lowest few forms of each molecule and the lowest path's saddles were relaxed in ωB97X-D3(BJ), in def2-TZVP with def2-SVP on C and H. So were that path's intermediates, and the reactants' complex and the deepest one where the potential binds them by over 34 kJ/mol, in one whole spin. That functional also gave the harmonic vibrations (by finite differences), the dipoles, the Mayer bond orders and the Hirshfeld charges, whose free atoms are spherical, spin-restricted Hartree–Fock ones.", "energies": "Single points on those structures in def2-TZVPD, with no counterpoise correction. ωB97M-V is the main method, and each molecule has the spin that is lowest in it. Open shells are unrestricted, and so is a singlet saddle, pair's complex or molecule with a partly filled d shell, where ωB97X-D3(BJ) finds that lower. Those states were tested for stability only in that functional, from which the others start. The d⁰ molecules of Cr, Ru and Os were tested too, unless a doubt says otherwise, but are taken as open shells only where all four functionals prefer that by 8 kJ/mol or more, since exact exchange favours it. Other singlet molecules are restricted and untested. r²SCAN has no exact exchange, and usually puts barriers too low. Spin–orbit coupling is left out, but for the levels of free O, OH and halogen atoms, which are from separate first-order PBE0 runs in our DFT code.", "CCSD(T)": "On restricted Hartree–Fock orbitals with a frozen core, in def2-TZVPP, plus MP2's change on going to def2-QZVPP. It isn't extrapolated to a complete basis. Transition metals' outer s and p shells, and the d shells of Ga to Br and In to I, are correlated in these valence bases with no counterpoise correction, which overbinds their saddles and complexes (by up to 26 kJ/mol, or 39%, in a few tests in MP2).", "thermal_terms": "Ideal gases at 1 bar, of rigid rotors with unscaled harmonic vibrations, each in one conformer. The entropy of modes under about 100 cm⁻¹ is damped by Grimme's formula. All the methods share these terms.", "rates": "Transition-state theory from the free reactants over each saddle, with Eckart's tunnelling. That is in series with their meeting, as hard spheres 5 Å across, and with the products' parting, by detailed balance with such a meeting (or for a single product, with its falling apart at kT/h). They're forward rates, in the limit of high pressure, with any complex in a steady state. An error of 10 kJ/mol changes one eightfold at 300 °C. The shared entropies' error can be tenfold too, and isn't in the spread."}, "known_errors": ["Against measurements on small molecules, ωB97M-V missed three of our five marks. Its reaction enthalpies are off by 7 kJ/mol on average (8%) in 27 cases with no transition metal, which passed, and by 20 (24%) in 14 with one, which missed. Its 16 rates of abstraction are off threefold on average, which passed. Its 12 other rates are off twentyfold, and their changes between like cases by 106%, which missed. The worst are its only two of transition metals: Ti(NMe2)4 with NH3 is ten million times too slow, for no known reason, and Fe(CO)4 with H2, which changes spin, 20,000 times too fast. Its 20 activation energies are off by 7 kJ/mol (42%), which missed. In that order CCSD(T), which lacks that Ti case, is off by 6%, 16%, elevenfold, eightfold and 21%. Four more cases have no calculated rate. Nearly all the rates are of silanes and germanes, and none is of Mo, W, Ru, Rh or Ir, nor of an exchange between centres, a silylation, an addition to an oxo or a transfer of O.", "In 47 random cases with a rate, most of them small, a separate search from other random starts gave one over ten times higher in 1 (2%), by 300,000 times, and over ten times lower in 2.", "DFT refines only the potential's lowest saddle for a stage, unless that fails. "], "molecules": {"MoF6": {"spin": "singlet", "reacting_bonds": ["Mo–F 1.82 Å, order 0.97"], "charges_e": ["Mo +1.15"], "dipole_D": 0.0, "symmetry_number": 24}, "SiCl4": {"spin": "singlet", "reacting_bonds": ["Si–Cl 2.02 Å, order 1.25"], "charges_e": ["Si +0.34"], "dipole_D": 0.01, "symmetry_number": 12}, "MoClF5": {"spin": "singlet", "reacting_bonds": ["Mo–Cl 2.24 Å, order 1.19"], "charges_e": ["Mo +1.06"], "dipole_D": 0.99, "symmetry_number": 4}, "SiCl3F": {"spin": "singlet", "reacting_bonds": ["Si–F 1.58 Å, order 1.18"], "charges_e": ["Si +0.42"], "dipole_D": 0.54, "symmetry_number": 3}}, "reaction_enthalpy_at_298_K_kJ_mol": {"ωB97M-V": -17.4, "PW6B95-D3(BJ)": -27.3, "PBE0-D3(BJ)": -21.5, "r²SCAN-D4": -25.2, "CCSD(T)": -29.7, "range": "12.3 kJ/mol, 51% of their mean size", "signs": "agree"}, "of_which_zero_point_kJ_mol": 0.3, "reaction_entropy_at_298_K_J_mol_K": 25.4, "ωB97M-V_reaction_free_energy_at_1_bar_kJ_mol": {"100 °C": -26.8, "200 °C": -29.3, "300 °C": -31.8, "400 °C": -34.3}, "paths": [{"whole_spin": "singlet", "tries": 216, "path": "The lowest found. A lower one may exist.", "stages": [{"saddle_between": "the reactants' complex and the products' complex, by descents in DFT", "imaginary_mode_cm-1": "77i", "enthalpy_over_the_free_reactants_at_298_K_kJ_mol": {"ωB97M-V": 116.6, "PW6B95-D3(BJ)": 108.2, "PBE0-D3(BJ)": 119.9, "r²SCAN-D4": 112.6, "range": "11.7 kJ/mol, 10% of their mean size", "signs": "agree"}, "of_which_zero_point_kJ_mol": 4.9, "entropy_at_298_K_J_mol_K": -167.6, "parting": ["Mo–F 2.19 Å, order 0.33", "Si–Cl 2.33 Å, order 0.62"], "forming": ["Mo–Cl 2.49 Å, order 0.78", "Si–F 1.76 Å, order 0.69"], "charge_on_the_first_reactants_atoms_e": 0.04, "structure_Å": "Mo 0.00 0.00 0.00; F -1.79 -0.23 -0.19; F -0.33 -1.81 1.18; F -0.06 0.50 -1.76; F 0.65 1.70 0.04; F -0.43 0.50 1.69; F 1.68 -0.56 0.34; Cl -0.54 -4.99 -0.75; Si -0.18 -3.46 0.59; Cl 1.72 -3.75 1.22; Cl -1.59 -4.01 1.98; Cl 0.05 -2.12 -1.30"}]}], "rates": {"°C": [100, 200, 300, 400], "log10_rate_constant_cm3_per_molecule_and_s": {"ωB97M-V": [-31.6, -28.0, -25.6, -24.0], "PW6B95-D3(BJ)": [-30.4, -27.1, -24.9, -23.3], "PBE0-D3(BJ)": [-32.0, -28.4, -25.9, -24.2], "r²SCAN-D4": [-31.0, -27.6, -25.3, -23.7], "range": [1.6, 1.3, 1.0, 0.9]}, "ωB97M-V_log10_chance_per_collision": [-21.9, -18.4, -16.1, -14.4], "ωB97M-V_limited_at_300_°C_by": "a saddle", "ωB97M-V_tunnelling_factor_at_the_highest_saddle": [1.0, 1.0, 1.0, 1.0]}, "run_times": ["search over shapes, conformers and spins, with the learned potential OrbMol-v2, 4 runs (5 to 7 atoms): 10 to 26 s each on 4 vCPUs (AMD EPYC, Intel Xeon).", "ωB97X-D3(BJ) relaxations and vibrations, and single points in four functionals, in PySCF, 4 runs (5 to 7 atoms): 98 to 398 s each on 8 vCPUs (AMD EPYC, Intel Xeon).", "search for a reaction's path, with the learned potential OrbMol-v2, 2 runs (12 atoms): 369 to 632 s each on 16 vCPUs (AMD EPYC).", "ωB97X-D3(BJ) saddle search and vibrations, and single points in four functionals, in PySCF (12 atoms): 5,223 s on 16 vCPUs (Intel Xeon).", "CCSD(T) in a triple-zeta basis, and MP2 in that and a quadruple-zeta one, in PySCF, 2 runs (7 atoms): 585 to 685 s each on 16 vCPUs (AMD EPYC).", "CCSD(T) in a triple-zeta basis, and MP2 in that and a quadruple-zeta one, in PySCF, 2 runs (5 atoms): 164 to 212 s each on 8 vCPUs (AMD EPYC)."]}